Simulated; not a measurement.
{"formula": "Na4CaSi2Se6", "space_group": "C2", "property": "elastic stiffness", "method": {"name": "r²SCAN, from the stresses under strains of about 1% with the atoms relaxed, at 0 K", "program": "dft", "known_error": "In our tests of r²SCAN on semiconductors and insulators without moments, the bulk modulus was typically 6% from the measured one (167 crystals), and the shear modulus 4%, mostly too high (57)."}, "notes": ["The constants are the independent ones, in Voigt's notation, with x along a and y in the plane of a and b.", "The first three moduli are a polycrystal's, as Hill's means of Reuss's and Voigt's bounds, and they give the sound speeds and the Debye temperature. The hydrostatic bulk modulus is a single crystal's, in the limit of zero pressure. The minimum conductivity is Cahill's estimate of what vibrations alone would carry in the same solid fully disordered, at high temperature, and isn't the crystal's.", "An elastically stable crystal can still have unstable vibrations.", "The remaining notes are on the crystal's structure and ground state.", "The gap in r²SCAN is typically 20 to 30% too narrow, by our tests."], "values": {"bulk_modulus_GPa": 27.8, "shear_modulus_GPa": 18.5, "young_modulus_GPa": 45.4, "poisson_ratio": 0.23, "elastically_stable": true, "elastic_constants_GPa": {"C11": 60.8, "C12": 14.3, "C13": 16.9, "C22": 53.9, "C23": 12.5, "C33": 49.5, "C44": 14.3, "C55": 21.0, "C66": 18.3, "C15": -0.5, "C25": 2.1, "C35": -1.2, "C46": 1.6}, "density_g_per_cm3": 3.41, "hydrostatic_bulk_modulus_GPa": 27.6, "bulk_modulus_bounds_GPa": [27.6, 28.0], "shear_modulus_bounds_GPa": [18.2, 18.8], "universal_anisotropy_index": 0.17, "bulk_over_shear_modulus": 1.5, "young_moduli_along_x_y_z_GPa": [53.0, 48.6, 43.3], "linear_compressibilities_along_x_y_z_per_TPa": [9.63, 12.8, 13.7], "longitudinal_sound_speed_km_per_s": 3.92, "transverse_sound_speed_km_per_s": 2.33, "mean_sound_speed_km_per_s": 2.58, "debye_temperature_K": 263, "minimum_lattice_thermal_conductivity_W_per_m_K": 0.56}, "structure": {"cell": {"a": 7.834, "b": 12.188, "c": 7.062, "beta": 107.09}, "sites": [["Na", "2a", 0, 0, 0], ["Na", "2a", 0, 0.3082, 0], ["Na", "2a", 0, 0.6439, 0], ["Na", "2b", 0, 0.4691, 0.5], ["Ca", "2b", 0, 0.8257, 0.5], ["Si", "4c", 0.1557, 0.1505, 0.5564], ["Se", "4c", 0.2398, 0.9943, 0.742], ["Se", "4c", 0.2462, 0.6528, 0.7174], ["Se", "4c", 0.2464, 0.8024, 0.2525]], "relaxed_in": "r²SCAN", "starting_structure": "a guess, made by putting other elements into another crystal's structure, and relaxing or resizing it with learned potentials"}, "ground_state": {"method": "r²SCAN", "program": "dft", "energy_above_hull_meV_per_atom": 0, "magnetic_order": "none"}, "run_times": {"this_property": ["r²SCAN relaxation in a fixed cell for the elastic constants, 9 runs (13 atoms, 4×4×4 k-mesh): from 9 s (1 step) to 91 s (5 steps) on 16 vCPUs (Intel Xeon), summing to 4.9 min."]}}